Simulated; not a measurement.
{"subject": "Segregation of Ga to the Σ3 (112)[1-10] symmetric tilt boundary of Cu (fcc)", "series": ["Guests at the Σ3 (112)[1-10] symmetric tilt boundary of Cu (fcc), in which the guest changes", "Ga at the grain boundaries of Cu (fcc), in which the boundary changes", "Ga at the Σ3 (112)[1-10] symmetric tilt boundary of fcc metals, in which the host changes"], "method": "Plane-wave PAW r²SCAN, at a cutoff of 450 eV, with no spin–orbit coupling, zero-point energy or entropy. The periodic cell has 232 sites and one guest for every 0.63 nm² of the boundary, 8.0 Å from its images. Its size is fixed, and its second boundary, whose atoms are held, is 21.3 Å away. The learned potential PET-MAD proposed forms at the boundary from 25 starts. r²SCAN relaxed 9 of those forms, mostly the likeliest to be lowest. The perfect crystal, in a cell of 108 sites, was searched likewise. The starts had the guest both on sites and in holes, and an atom that it replaces goes to the perfect crystal. A guest beside a vacancy wasn't tried, and a large one may lie lower there. Relaxations ran to 0.015 eV/Å, looser than the program's default, on 6 k-points with a Gaussian smearing of 0.25 eV. Each energy is a single point on 21 k-points, at a smearing of 0.15 eV, with a search for lower electronic states, extrapolated to no smearing. In those the program solves a few k-points and interpolates to the rest, which isn't its default, and the search's trials take a coarser mesh. The other cells' meshes are about as dense. The other methods are such single points on r²SCAN's lowest structures, scaled to their own volume of Cu: PBEsol (360 eV, lengths × 0.9964) and RPBE (360 eV, lengths × 1.0269). Neighbours are an element's atoms up to 1.25 times as far as its nearest. A segregation energy is a form's energy less that of the guest's lowest form in the perfect crystal, so a negative one means that the boundary binds it. Whether the guest would dissolve or precipitate isn't tested.", "known_errors": "In our tests on 14 cases in metals, twice the area moved the lowest segregation energy by 0.04 eV on average (6% of the mean size, and at most 0.20 eV), and the change in the work of separation by 0.05 eV on average (5% of the mean size, and at most 0.39 eV). Harder searches on other potentials found a form over 0.05 eV lower, in the bulk or at the boundary, in none of 40 random cases, and on the faces in 1 of 40.", "lab_check": "This sort missed its lab check, of segregation energies in metals. Differences between guests' enthalpies in one metal were off by 0.43 eV, or 139% of their measured size. The median of three of our higher-energy boundaries stood for a polycrystal. Ours is the lowest site's energy at 0 K, while a measurement is made hot, and averages over many sites.", "clean_boundary": {"method": "r²SCAN", "crystal": "fcc", "sigma": 3, "disorientation_deg": 60.0, "energy_J_m2": 0.657, "excess_volume_A": 0.1, "work_of_separation_J_m2": 2.94, "roomiest_hole_radius_A": 1.91, "roomiest_hole_radius_in_the_bulk_A": 1.79, "repeat_in_coincidence_cells": 1, "found_by": "A search of 1,000 trials on interatomic potentials, ranked by the learned PET-MAD, varied the grains' slide, the boundary's number of atoms and its repeat, at the crystal's composition. r²SCAN relaxed the lowest candidates, and this is the lowest of those that ended soundly, or the simplest that ties with it."}, "in_the_perfect_crystal": [{"form": "in place of Cu", "r²SCAN": {"site_without_the_guest": {"neighbours": "12 Cu at a mean 2.53 Å", "Voronoi_volume_A3": 11.4}, "guest_to_neighbours_A": {"Cu": [2.55, 2.55, 2.55, 2.55, 2.55, 2.55, 2.55, 2.55, 2.55, 2.55, 2.55, 2.55]}, "guest_Voronoi_volume_A3": 11.7, "largest_move_of_the_host_A": 0.02, "guest_Bader_charge_e": 0.27}}], "at_the_boundary": [{"form": "in place of Cu, 1.6 Å from the plane (the roomiest site)", "such_places_per_nm2": 6.39, "r²SCAN": {"site_without_the_guest": {"neighbours": "13 Cu at a mean 2.60 Å", "Voronoi_volume_A3": 12.1}, "guest_to_neighbours_A": {"Cu": [2.53, 2.53, 2.54, 2.54, 2.56, 2.56, 2.6, 2.6, 2.67, 2.67, 2.7, 2.83, 2.83]}, "guest_Voronoi_volume_A3": 12.3, "largest_move_of_the_host_A": 0.09, "guest_Bader_charge_e": 0.27, "segregation_energy_eV": -0.06}}, {"form": "in place of Cu, 0.9 Å from the plane", "such_places_per_nm2": 6.39, "r²SCAN": {"site_without_the_guest": {"neighbours": "12 Cu at a mean 2.58 Å", "Voronoi_volume_A3": 12.0}, "guest_to_neighbours_A": {"Cu": [2.46, 2.47, 2.47, 2.51, 2.51, 2.55, 2.55, 2.56, 2.76, 2.77, 2.83, 2.83]}, "guest_Voronoi_volume_A3": 12.3, "largest_move_of_the_host_A": 0.1, "guest_Bader_charge_e": 0.28, "segregation_energy_eV": -0.05}}, {"form": "in place of Cu, on the plane", "such_places_per_nm2": 6.39, "r²SCAN": {"site_without_the_guest": {"neighbours": "11 Cu at a mean 2.51 Å", "Voronoi_volume_A3": 11.7}, "guest_to_neighbours_A": {"Cu": [2.43, 2.47, 2.52, 2.52, 2.56, 2.56, 2.56, 2.56, 2.56, 2.56, 2.58]}, "guest_Voronoi_volume_A3": 12.0, "largest_move_of_the_host_A": 0.11, "guest_Bader_charge_e": 0.28, "segregation_energy_eV": -0.03}}, {"form": "in place of Cu, 1.1 Å from the plane", "such_places_per_nm2": 6.39, "r²SCAN": {"site_without_the_guest": {"neighbours": "11 Cu at a mean 2.50 Å", "Voronoi_volume_A3": 11.6}, "guest_to_neighbours_A": {"Cu": [2.48, 2.48, 2.49, 2.49, 2.5, 2.53, 2.53, 2.55, 2.55, 2.57, 2.58]}, "guest_Voronoi_volume_A3": 11.9, "largest_move_of_the_host_A": 0.12, "guest_Bader_charge_e": 0.27, "segregation_energy_eV": -0.03}}, {"form": "in place of Cu, 2.5 Å from the plane", "such_places_per_nm2": 6.39, "r²SCAN": {"site_without_the_guest": {"neighbours": "11 Cu at a mean 2.51 Å", "Voronoi_volume_A3": 11.7}, "guest_to_neighbours_A": {"Cu": [2.43, 2.48, 2.5, 2.53, 2.53, 2.56, 2.56, 2.56, 2.56, 2.59, 2.59]}, "guest_Voronoi_volume_A3": 12.0, "largest_move_of_the_host_A": 0.12, "guest_Bader_charge_e": 0.27, "segregation_energy_eV": -0.02}}, {"form": "in place of Cu, 3.2 Å from the plane", "such_places_per_nm2": 6.39, "r²SCAN": {"site_without_the_guest": {"neighbours": "13 Cu at a mean 2.61 Å", "Voronoi_volume_A3": 12.0}, "guest_to_neighbours_A": {"Cu": [2.47, 2.47, 2.49, 2.54, 2.54, 2.54, 2.54, 2.7, 2.7, 2.75, 2.75, 2.88, 2.88]}, "guest_Voronoi_volume_A3": 12.3, "largest_move_of_the_host_A": 0.14, "guest_Bader_charge_e": 0.28, "segregation_energy_eV": -0.01}}, {"form": "in place of Cu, 0.9 Å from the plane (the tightest site)", "such_places_per_nm2": 6.39, "r²SCAN": {"site_without_the_guest": {"neighbours": "12 Cu at a mean 2.51 Å", "Voronoi_volume_A3": 11.0}, "guest_to_neighbours_A": {"Cu": [2.45, 2.45, 2.47, 2.47, 2.48, 2.48, 2.52, 2.52, 2.54, 2.54, 2.55, 2.88]}, "guest_Voronoi_volume_A3": 11.3, "largest_move_of_the_host_A": 0.13, "guest_Bader_charge_e": 0.26, "segregation_energy_eV": 0.03}}], "lowest_form": {"segregation_energy_eV": {"r²SCAN": -0.06, "PBEsol": -0.08, "RPBE": -0.04}, "agreement": "In r²SCAN and PBEsol the boundary binds the guest. In RPBE the value is within 0.05 eV of zero. They span 0.04 eV, or 50% of the largest."}, "cohesion": {"method": "The cell is parted at the weakest cut that was found for the clean boundary (others may be as weak) by 13 Å of vacuum, with a dipole correction, and relaxed. The change in the work of separation is the guest's energy on the faces less that in its lowest form at the boundary (Rice and Wang's measure), so a positive one strengthens it and a negative one embrittles it. This is ideal brittle parting, with no plasticity, and it matters only as far as the guest gathers there. r²SCAN relaxed 4 of the potential's forms on the faces.", "lab_check": "This sort passed its lab check, of the sign of a guest's effect on cohesion in metals. Most of those measurements are loose, and the size of the change is unchecked.", "with_the_guest_in_its_lowest_form_on_or_just_under_either_face": {"form": "in place of Cu, 0.2 Å beyond the outermost plane of a face", "r²SCAN": {"site_without_the_guest": {"neighbours": "7 Cu at a mean 2.48 Å"}, "guest_to_neighbours_A": {"Cu": [2.5, 2.5, 2.52, 2.52, 2.54, 2.57, 2.57]}, "largest_move_of_the_host_A": 0.09, "guest_Bader_charge_e": 0.18, "change_in_work_function_eV": 0.05, "segregation_energy_eV": -0.48}, "change_in_work_of_separation_eV_per_guest": {"r²SCAN": -0.42, "PBEsol": -0.4, "RPBE": -0.32}, "at_this_coverage": {"r²SCAN": {"J_m2": -0.11, "percent_of_the_clean_work": -3.7}}, "agreement": "The methods agree on the sign. In r²SCAN, PBEsol and RPBE it lowers the work of separation of the boundary. They span 0.10 eV, or 24% of the largest."}, "with_the_guest_left_where_that_cut_finds_it": {"form": "in place of Cu, 0.4 Å beneath the outermost plane of a face, though open to the vacuum", "r²SCAN": {"site_without_the_guest": {"neighbours": "9 Cu at a mean 2.51 Å"}, "guest_to_neighbours_A": {"Cu": [2.48, 2.48, 2.5, 2.5, 2.55, 2.55, 2.7, 2.7, 2.77]}, "largest_move_of_the_host_A": 0.08, "guest_Bader_charge_e": 0.23, "change_in_work_function_eV": -0.01, "segregation_energy_eV": -0.46}, "change_in_work_of_separation_eV_per_guest": {"r²SCAN": -0.39, "PBEsol": -0.38, "RPBE": -0.31}, "at_this_coverage": {"r²SCAN": {"J_m2": -0.1, "percent_of_the_clean_work": -3.4}}, "agreement": "The methods agree on the sign. In r²SCAN, PBEsol and RPBE it lowers the work of this parting, which isn't the easiest. They span 0.08 eV, or 21% of the largest."}}, "structure": {"about": "The lowest form at the boundary, relaxed in r²SCAN, in Å, from the guest outwards. The boundary is normal to z.", "cell": [[5.057, 6.193, 0.0], [-5.057, 6.193, 0.0], [0.0, 0.0, 42.538]], "atoms": "Ga 0.00 0.00 0.00; Cu 1.27 -2.14 0.44; Cu -1.27 -2.14 0.44; Cu -2.54 0.00 -0.01; Cu 2.54 0.00 -0.01; Cu 1.27 1.70 1.42; Cu -1.28 1.70 1.42; Cu -1.27 2.04 -0.99; Cu 1.27 2.04 -0.99; Cu 1.27 -0.03 -2.35; Cu -1.27 -0.03 -2.35; Cu 0.00 -2.09 -1.70; Cu 1.27 -0.54 2.47; Cu -1.27 -0.54 2.47; Cu 0.00 -2.64 2.48; Cu 2.53 -2.08 -1.69; Cu -2.53 -2.08 -1.69; Cu 0.00 2.04 -3.15; Cu 0.00 1.30 3.59; Cu 1.26 4.06 0.44; Cu -1.26 4.06 0.44; Cu 0.00 3.56 2.48; Cu 2.53 -2.63 2.48; Cu -2.53 -2.63 2.48; Cu 0.00 4.11 -1.69; Cu -3.80 -0.03 -2.33; Cu 3.80 -0.03 -2.33; Cu 1.26 -4.17 -0.98; Cu -1.26 -4.17 -0.98; Cu -2.53 2.03 -3.15; Cu 2.53 2.03 -3.15; Cu -3.79 -0.52 2.42; Cu 3.79 -0.52 2.42; Cu 0.00 -0.03 -4.56; Cu -1.26 -2.09 -3.86; Cu 1.27 -2.09 -3.86; Cu 2.53 1.30 3.59; Cu -2.53 1.30 3.59; Cu 1.26 -4.49 1.41; Cu -1.26 -4.49 1.41; Cu 0.00 -0.86 4.81; Cu -2.53 -0.03 -4.56; Cu 2.53 -0.03 -4.56; Cu 0.00 -4.16 -3.15; Cu 2.53 -0.86 4.81; Cu -2.53 -0.86 4.81; Cu 1.26 -2.94 4.52; Cu -1.27 -2.94 4.52; Cu 1.26 3.25 4.52; Cu -1.27 3.25 4.52; Cu -1.26 4.10 -3.86; Cu 1.27 4.10 -3.86; Cu -1.26 2.03 -5.33; Cu 1.27 2.03 -5.33; Cu 1.26 1.11 5.77; Cu -1.27 1.11 5.77; Cu 0.00 -4.90 3.58; Cu 0.00 6.19 -0.01; Cu 0.00 -2.10 -6.04; Cu -1.26 -0.04 -6.76; Cu -2.52 -2.10 -6.04; Cu 1.27 -0.04 -6.76; Cu 2.53 -2.10 -6.04; Cu -1.26 -4.17 -5.33; Cu 1.27 -4.17 -5.33; Cu 3.79 1.11 5.77; Cu -3.80 1.11 5.77; Cu 0.00 5.33 4.80; Cu 0.00 -3.03 6.59; Cu 0.00 4.09 -6.04; Cu -1.26 -0.97 7.12; Cu 1.27 -0.97 7.12; Cu 0.00 3.16 6.59; Cu 0.00 6.16 -4.55; Cu 2.53 -3.04 6.59; Cu -2.53 -3.04 6.59; Cu -3.79 -0.04 -6.76; Cu 3.80 -0.04 -6.76; Cu 0.01 2.02 -7.51; Cu 0.00 1.06 7.96; Cu -3.79 -0.97 7.12; Cu 3.79 -0.97 7.12; Cu -2.52 2.02 -7.52; Cu 2.53 2.02 -7.52; Cu -2.53 1.06 7.96; Cu 2.53 1.06 7.96; Cu -1.26 -2.11 -8.22; Cu 1.27 -2.11 -8.22; Cu 0.01 -4.17 -7.52; Cu 0.01 -0.05 -8.95; Cu -1.26 4.08 -8.22; Cu 1.27 4.08 -8.22; Cu -2.52 -0.05 -8.95; Cu 2.54 -0.05 -8.95; Cu -1.26 -3.06 8.72; Cu 1.27 -3.06 8.72; Cu -1.26 3.13 8.72; Cu 1.27 3.13 8.72; Cu 0.00 -1.00 9.37; Cu 0.00 -5.13 7.96; Cu -2.53 -1.00 9.37; Cu 2.53 -1.00 9.37; Cu -1.26 2.01 -9.71; Cu 1.27 2.01 -9.71; Cu -1.26 1.06 10.15; Cu 1.27 1.06 10.15; Cu 0.01 -2.12 -10.40; Cu -1.26 -4.18 -9.71; Cu 1.27 -4.18 -9.71; Cu 0.00 5.20 9.37; Cu 0.01 6.15 -8.95; Cu -3.79 1.06 10.15; Cu 3.80 1.06 10.15; Cu -2.52 -2.12 -10.40; Cu 2.54 -2.12 -10.40; Cu 0.01 4.07 -10.40; Cu -1.25 -0.05 -11.14; Cu 1.27 -0.05 -11.14; Cu 0.00 -3.07 10.88; Cu 0.00 3.12 10.88; Cu -2.52 -3.07 10.88; Cu 2.53 -3.07 10.88; Cu -1.26 -1.01 11.58; Cu 1.27 -1.01 11.58; Cu -3.78 -0.05 -11.14; Cu 3.80 -0.05 -11.14; Cu 0.01 2.00 -11.92; Cu -3.79 -1.01 11.58; Cu 3.80 -1.01 11.58; Cu -2.52 2.00 -11.92; Cu 2.54 2.00 -11.92; Cu 0.01 1.05 12.33; Cu -2.52 1.05 12.33; Cu 2.53 1.05 12.33; Cu 0.01 -4.19 -11.92; Cu -1.25 -2.13 -12.56; Cu 1.28 -2.13 -12.56; Cu -1.25 4.06 -12.56; Cu 1.28 4.06 -12.56; Cu 0.01 -0.06 -13.33; Cu 0.01 -5.14 12.33; Cu -1.26 -3.08 13.06; Cu 1.27 -3.08 13.06; Cu -1.26 3.11 13.06; Cu 1.27 3.11 13.06; Cu -2.52 -0.06 -13.33; Cu 2.54 -0.06 -13.33; Cu 0.01 -1.02 13.77; Cu -2.52 -1.02 13.77; Cu 2.54 -1.02 13.77; Cu -1.25 1.97 -14.17; Cu 1.28 1.97 -14.17; Cu -1.26 1.04 14.53; Cu 1.27 1.04 14.53; Cu 0.01 6.13 -13.33; Cu 0.01 5.18 13.77; Cu -1.25 -4.22 -14.17; Cu 1.28 -4.22 -14.17; Cu 0.01 -2.16 -14.69; Cu -3.79 1.04 14.53; Cu 3.80 1.04 14.53; Cu -2.51 -2.16 -14.69; Cu 2.54 -2.16 -14.69; Cu 0.01 4.04 -14.69; Cu 0.01 -3.09 15.24; Cu 0.01 3.11 15.24; Cu -1.25 -0.11 -15.51; Cu 1.28 -0.11 -15.51; Cu -2.52 -3.09 15.24; Cu -2.52 3.11 15.24; Cu -3.78 -0.11 -15.51; Cu 3.81 -0.11 -15.51; Cu -1.26 -1.02 15.96; Cu 1.27 -1.02 15.96; Cu -3.78 -1.02 15.96; Cu 3.80 -1.02 15.96; Cu 0.02 1.85 -16.48; Cu 0.01 1.04 16.73; Cu -2.51 1.85 -16.48; Cu 2.54 1.85 -16.48; Cu -2.52 1.04 16.73; Cu 2.54 1.04 16.73; Cu -1.25 -2.25 -16.76; Cu 1.28 -2.25 -16.76; Cu 0.02 -4.34 -16.49; Cu -1.25 3.94 -16.76; Cu 1.28 3.94 -16.76; Cu 0.01 -5.15 16.73; Cu 0.01 -0.31 -17.70; Cu -1.25 3.10 17.42; Cu -1.25 -3.10 17.42; Cu 1.27 3.10 17.42; Cu 1.27 -3.10 17.42; Cu -2.51 -0.31 -17.70; Cu 2.54 -0.31 -17.70; Cu 0.01 -1.03 18.13; Cu -2.52 -1.03 18.13; Cu 2.54 -1.03 18.13; Cu 0.01 5.88 -17.70; Cu 0.01 5.17 18.13; Cu -1.25 1.51 -18.85; Cu 1.28 1.51 -18.85; Cu 0.01 -2.58 -18.80; Cu -1.25 1.03 18.96; Cu 1.28 1.03 18.96; Cu -2.52 -2.58 -18.80; Cu 0.01 3.61 -18.80; Cu 2.54 -2.58 -18.80; Cu -3.78 1.51 -18.85; Cu 3.80 1.51 -18.85; Cu -3.78 1.03 18.96; Cu 3.80 1.03 18.96; Cu 0.01 3.08 19.58; Cu 0.01 -3.11 19.58; Cu -1.25 -0.71 -19.86; Cu 1.28 -0.72 -19.86; Cu -2.52 3.08 19.58; Cu -2.52 -3.11 19.58; Cu -3.78 -0.72 -19.86; Cu 3.80 -0.72 -19.86; Cu -1.25 -1.03 20.29; Cu 1.28 -1.03 20.29; Cu -3.78 -1.03 20.29; Cu 3.81 -1.03 20.29; Cu -1.25 -3.08 -20.84; Cu 1.28 -3.08 -20.84; Cu -1.25 3.12 -20.84; Cu 1.28 3.12 -20.84; Cu 0.01 0.99 21.26; Cu -2.52 0.99 21.26; Cu 2.54 0.99 21.26; Cu 0.01 -5.20 21.26"}, "run_times": ["relaxations with the learned potential PET-MAD, which propose the guest's sites, 3 runs (108 to 232 atoms): 119 to 352 s each on 16 vCPUs (AMD EPYC).", "r²SCAN relaxation, 4 runs (108 to 109 atoms): 95 to 474 s each on 8 vCPUs (AMD EPYC, Intel Xeon).", "r²SCAN single point, with a search for lower electronic states, in the DFT code, 2 runs (108 atoms): 354 to 667 s each on 16 vCPUs (AMD EPYC, Intel Xeon).", "PBEsol stresses of the perfect crystal, for its lattice, in the DFT code (1 atoms): 4 s on 16 vCPUs (AMD EPYC).", "PBEsol single point, with a search for lower electronic states, in the DFT code, 2 runs (108 atoms): 319 to 649 s each on 8 vCPUs (AMD EPYC, Intel Xeon).", "RPBE stresses of the perfect crystal, for its lattice, in the DFT code (1 atoms): 5 s on 16 vCPUs (AMD EPYC).", "RPBE single point, with a search for lower electronic states, in the DFT code, 2 runs (108 atoms): 466 to 507 s each on 8 vCPUs (AMD EPYC).", "r²SCAN relaxation, 10 runs (232 atoms): 266 to 1,063 s each on 16 vCPUs (AMD EPYC, Intel Xeon, Intel Xeon 6975P-C).", "r²SCAN relaxation, 6 runs (232 to 233 atoms): 18 to 26 s each on one H100.", "r²SCAN single point, with a search for lower electronic states, in the DFT code, 2 runs (232 atoms): 106 to 165 s each on one H200.", "r²SCAN single point, with a search for lower electronic states, in the DFT code, 9 runs (232 atoms): 122 to 173 s each on one H100.", "PBEsol single point, with a search for lower electronic states, in the DFT code, 4 runs (232 atoms): 44 to 71 s each on one H100.", "PBEsol single point, with a search for lower electronic states, in the DFT code (232 atoms): 39 s on one H200.", "RPBE single point, with a search for lower electronic states, in the DFT code, 3 runs (232 atoms): 49 to 70 s each on one H100.", "RPBE single point, with a search for lower electronic states, in the DFT code, 2 runs (232 atoms): 42 to 58 s each on one H200.", "r²SCAN relaxation (232 atoms): 22 s on one H200."]}